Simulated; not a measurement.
{"material": "P6₃/mmc AuSn(10-10) on I4/mmm Sr₂ZnN₂(110)", "family": "metals on semiconductors and insulators", "design": {"substrate": "Sr2ZnN2", "film": "AuSn", "fit": 1}, "method": "One abrupt interface between two stoichiometric slabs in vacuum, at 0 K, with the film strained to the substrate. Indices are on the axes of each space group's standard setting. Each crystal was relaxed beforehand in r²SCAN+rVV10 in VASP. The learned potential PET-MAD ranked its faces and endings, and with D3 chose the arrangement, and but for magnetic metals and some other magnets set the film's thinning and inner displacements and each slab's far face, which DFT holds as they are. r²SCAN+rVV10 in our DFT code (PAW, 480 eV, dipole correction) relaxed up to 6 Å on each side of the interface, and the same atoms of each slab alone, for up to three pairs of endings. The values are those of the pair with the highest work of separation less the cost of its two cuts, which is the potential's less what the bare slabs gain in DFT. Band edges are those of the unstrained bulk crystals in HSE06, plus any spin–orbit shift from r²SCAN in VASP, lined up by the atoms' potentials in each slab's middle, and followed to the interface along any field there.", "check_against_measurements": {"summary": "The barriers were compared with published measurements on 249 pairs, whatever face was measured and with a pair's two barriers related by its measured gap, and were 0.45 eV off for electrons and 0.53 for holes (root mean square), with the largest misses on wide gaps. Their differences between two substrates under one metal beat predicting none, though for electrons only narrowly without the gaps of over 5 eV, but those between two metals on one substrate didn't: they were 0.44 eV off against 0.38, though 70% of those measured at 0.2 eV or more had the right sign. The works were compared with those of 62 pairs, mostly from liquid drops on ceramics or glass and then raised by 28% (the median by which the solid metals' calculated surface energies exceed their liquids' measured surface tensions), and were 0.76 J/m² too high on average, most of all on nitrides, SiC and diamond, and their differences were worse than predicting none (1.04 against 0.54 J/m²). The dipole is unchecked. Where two metals' barriers were calculated to differ by 0.65 eV or more, the measured difference was typically a third of that, so a ranking of metals is the calculation's, and may not hold in real contacts. The 25 electron barriers that were calculated at 0.6 eV or less, with 1.5 eV or more for holes, were 0.5 eV too low on average. About a fifth of the library was added after this comparison: most of its magnets, ordered alloys and semimetals, every crystal of over 24 atoms, and those with Pr, Nd or a noble gas. Eleven electron barriers with those metals, seven of them Cr's, were then 0.77 eV off, or 0.43 without Cr on BN, which was 2.2 eV too low. Three more were stopped unfinished.", "properties": {"electron barrier": {"bar": "missed, with an error in a change of substrate of 0.63 eV, against a bar of 0.40 and 1.31 for predicting no change", "least_change_taken_as_resolved": "0.65 eV"}, "hole barrier": {"bar": "missed, with an error in a change of substrate of 0.80 eV, against a bar of 0.40 and 1.71 for predicting no change", "least_change_taken_as_resolved": "0.8 eV"}}, "failed": {"a barrier's change between two metals on one substrate": "an error of 0.44 eV, against a bar of 0.40 and 0.38 for predicting no change", "work of separation": "an error in a change of 1.04 J/m², against a bar of 0.45 and 0.54 for predicting no change"}}, "known_limit": "Against measurements of liquid metals on crystals with a gap, this method's works of separation did worse than predicting no change. They are those of ideal, clean faces, and can be many times the measured ones, above all on diamond, SiC and nitrides. Our DFT code often warns that a k-mesh, which is shifted off Γ, lacks the crystal's symmetry. For 107 bulk crystals with that warning, the HSE06 gaps were within 0.1 eV of VASP's. Its effect on the slabs is untested.", "warnings": ["Nothing tests how far the two crystals would react in time, or whether this interface could be grown. Other faces, endings or oxygen contents can give very different values."], "substrate": {"formula": "Sr2ZnN2", "space_group": "I4/mmm", "lattice_lengths_A": [3.841, 3.841, 12.784], "face": "(110)", "cells_in_the_ending": 1, "outer_planes_before_relaxing": "Sr₂ZnN₂, Sr₂ZnN₂ at 2.7 Å", "on_the_relaxed_bare_face": "each element's outermost atom lies at a depth of 0.0 Å for Zn, 0.0 Å for Sr and 0.1 Å for N", "hse06_gap_eV": 1.62, "r2scan_rvv10_gap_without_spin_orbit_coupling_eV": 1.08, "spin_orbit_coupling_included": true, "bare_ionisation_energy_eV": 3.82, "bare_electron_affinity_eV": 2.2}, "film": {"formula": "AuSn", "space_group": "P6_3/mmc", "lattice_lengths_A": [4.334, 4.334, 5.586], "face": "(10-10)", "cells_in_the_ending": 1, "outer_planes_before_relaxing": "Sn, Au₂ at 1.3 Å, Sn at 2.5 Å", "on_the_relaxed_bare_face": "each element's outermost atom lies at a depth of 0.0 Å for Sn and 1.2 Å for Au", "note": "The lattice lengths are the unstrained crystal's, and the bare levels the strained film's.", "bare_work_function_eV": 4.35}, "fit": "3 cells of AuSn(10-10) on 2 of Sr₂ZnN₂(110), with [0001] along [1-10], in 69.4 Å² and 138 atoms; the film is strained by −1.7% and −2.7% in the plane and +2.7% along its normal", "values": {"electron_barrier_eV": 0.38, "hole_barrier_eV": 1.24, "work_of_separation_J_per_m2": 1.05, "shortest_distance_across_A": 2.22, "interface_dipole_eV": 1.77}, "standard_errors": {}, "definitions": {"electron_barrier_eV": "The substrate's conduction edge less the Fermi level.", "hole_barrier_eV": "The Fermi level less the substrate's valence edge.", "work_of_separation_J_per_m2": "The energy to part the interface into two relaxed slabs, with the film still strained.", "shortest_distance_across_A": "The shortest distance between an atom of the substrate and one of the film.", "interface_dipole_eV": "How far joining raises the film's levels against the substrate's, from where a common vacuum level puts them."}, "search": ["the learned potential PET-MAD, with D3's dispersion, relaxed 32 placings, and has a work of separation of 1.26 J/m² for this one", "Sr₂ZnN₂ ends, before relaxing and in one cell of its face, in Sr₂ZnN₂, Sr₂ZnN₂ at 2.7 Å", "AuSn ends, before relaxing and in one cell of its face, in Sn, Au₂ at 1.3 Å, Sn at 2.5 Å"], "other_endings": [], "bonding": "shortest distance across 2.22 Å (Sn–N, the film's atom first); contacts within 1.17 times their covalent radii and 0.7 Å of both atoms' shortest: Sn–N 2.9 per nm² at 2.22 Å, Sn–Sr 2.9 per nm² at 3.28 Å, Au–Sr 5.8 per nm² at 3.83–3.84 Å", "structure": {"cell_A": [[5.432, 0.0, 0.0], [0.0, 12.784, 0.0], [0.0, 0.0, 51.2]], "symbols": "Sr Sr Zn N N Sr Sr Zn N N Sr Sr Zn N N Sr Sr Zn N N Sr Sr Zn N N Sr Sr Zn N N Sr Sr Zn N N Sr Sr Zn N N Sr Sr Zn N N Sr Sr Zn N N Sr Sr Zn N N Sr Sr Zn N N Sr Sr Zn N N Sr Sr Zn N N Sr Sr Zn N N Sr Sr Zn N N Sr Sr Zn N N Sr Sr Zn N N Sn Au Au Sn Sn Au Au Sn Sn Au Au Sn Sn Au Au Sn Sn Au Au Sn Sn Au Au Sn Sn Au Au Sn Sn Au Au Sn Sn Au Au Sn Sn Au Au Sn Sn Au Au Sn Sn Au Au Sn", "substrate_atoms": 90, "positions_from_the_learned_potential_A": [[0.0, 4.3, 6.76], [2.72, 2.09, 6.76], [5.43, 12.78, 6.7], [5.43, 1.82, 6.81], [2.7, 4.57, 6.81], [2.71, 4.38, 9.44], [5.43, 2.02, 9.44], [2.71, 12.78, 9.4], [2.71, 1.82, 9.4], [5.43, 4.57, 9.4], [5.43, 4.37, 12.14], [2.72, 2.02, 12.14], [5.43, 0.0, 12.14], [5.43, 1.83, 12.14], [2.72, 4.57, 12.14], [2.72, 4.37, 14.85], [0.0, 2.02, 14.85], [2.72, 0.0, 14.85], [2.72, 1.83, 14.85], [0.0, 4.57, 14.85], [5.43, 4.37, 17.57], [2.72, 2.02, 17.57], [0.0, 0.0, 17.57], [5.43, 1.83, 17.57], [2.72, 4.57, 17.57], [2.72, 4.37, 20.28], [5.43, 2.02, 20.28], [2.72, 0.0, 20.28], [2.72, 1.83, 20.28], [5.43, 4.57, 20.28], [5.43, 4.37, 23.0], [2.72, 2.02, 23.0], [0.0, 0.0, 23.0], [0.0, 1.83, 23.0], [2.72, 4.57, 23.0], [2.72, 4.37, 25.67], [0.0, 2.03, 25.68], [2.72, 12.78, 25.86], [2.72, 1.82, 25.85], [5.43, 4.56, 25.67], [0.0, 4.44, 28.26], [2.72, 2.18, 28.53], [0.01, 12.78, 28.51], [0.0, 1.85, 28.53], [2.72, 4.57, 28.2], [2.72, 10.69, 6.76], [0.0, 8.48, 6.76], [2.71, 6.39, 6.7], [2.71, 8.21, 6.81], [5.42, 10.96, 6.81], [5.43, 10.77, 9.44], [2.72, 8.41, 9.44], [5.43, 6.39, 9.4], [5.43, 8.21, 9.4], [2.71, 10.96, 9.4], [2.72, 10.76, 12.14], [5.43, 8.41, 12.14], [2.72, 6.39, 12.14], [2.72, 8.22, 12.14], [5.43, 10.96, 12.14], [5.43, 10.76, 14.85], [2.72, 8.41, 14.85], [5.43, 6.39, 14.85], [5.43, 8.22, 14.85], [2.72, 10.96, 14.85], [2.72, 10.76, 17.57], [5.43, 8.41, 17.57], [2.72, 6.39, 17.57], [2.72, 8.22, 17.57], [0.0, 10.96, 17.57], [5.43, 10.76, 20.28], [2.72, 8.41, 20.28], [5.43, 6.39, 20.28], [5.43, 8.22, 20.28], [2.72, 10.96, 20.28], [2.72, 10.76, 23.0], [5.43, 8.41, 23.0], [2.72, 6.39, 23.0], [2.72, 8.22, 23.0], [0.0, 10.96, 23.0], [0.0, 10.75, 25.69], [2.72, 8.41, 25.67], [0.0, 6.39, 25.65], [0.0, 8.21, 25.67], [2.72, 10.96, 25.86], [2.72, 10.59, 28.53], [0.0, 8.33, 28.26], [2.72, 6.38, 28.42], [2.72, 8.2, 28.2], [0.0, 10.92, 28.53], [2.71, 8.51, 44.5], [1.35, 10.63, 43.27], [4.08, 10.64, 43.27], [5.43, 12.77, 42.05], [2.71, 10.63, 40.75], [1.36, 8.5, 39.49], [4.07, 8.5, 39.49], [5.43, 10.63, 38.16], [2.71, 8.5, 36.96], [1.35, 10.64, 35.67], [4.07, 10.65, 35.67], [5.43, 12.77, 34.34], [2.71, 10.69, 33.16], [1.37, 8.59, 31.82], [4.05, 8.59, 31.81], [5.43, 10.71, 30.7], [2.71, 12.77, 44.5], [1.35, 2.11, 43.27], [4.08, 2.12, 43.27], [5.43, 4.24, 42.05], [2.71, 2.11, 40.75], [1.36, 12.76, 39.49], [4.07, 12.76, 39.49], [5.43, 2.11, 38.16], [2.71, 12.76, 36.96], [1.35, 2.1, 35.67], [4.07, 2.1, 35.67], [5.43, 4.23, 34.38], [2.71, 2.08, 33.16], [1.39, 12.78, 31.78], [4.03, 12.78, 31.77], [5.43, 2.06, 30.7], [2.71, 4.24, 44.5], [1.35, 6.37, 43.27], [4.08, 6.38, 43.27], [5.43, 8.51, 42.05], [2.71, 6.37, 40.75], [1.36, 4.24, 39.49], [4.07, 4.24, 39.49], [5.43, 6.37, 38.16], [2.71, 4.24, 36.96], [1.36, 6.37, 35.63], [4.07, 6.37, 35.63], [5.43, 8.52, 34.38], [2.72, 6.39, 33.02], [1.37, 4.18, 31.82], [4.05, 4.18, 31.81], [5.43, 6.39, 30.9]], "relaxed_positions_A": [[0.0, 4.3, 6.76], [2.72, 2.09, 6.76], [5.43, 12.78, 6.7], [5.43, 1.82, 6.81], [2.7, 4.57, 6.81], [2.71, 4.38, 9.44], [5.43, 2.02, 9.44], [2.71, 12.78, 9.4], [2.71, 1.82, 9.4], [5.43, 4.57, 9.4], [5.43, 4.37, 12.14], [2.72, 2.02, 12.14], [5.43, 0.0, 12.14], [5.43, 1.83, 12.14], [2.72, 4.57, 12.14], [2.72, 4.37, 14.85], [0.0, 2.02, 14.85], [2.72, 0.0, 14.85], [2.72, 1.83, 14.85], [0.0, 4.57, 14.85], [5.43, 4.37, 17.57], [2.72, 2.02, 17.57], [0.0, 0.0, 17.57], [5.43, 1.83, 17.57], [2.72, 4.57, 17.57], [2.72, 4.37, 20.28], [5.43, 2.02, 20.28], [2.72, 0.0, 20.28], [2.72, 1.83, 20.28], [5.43, 4.57, 20.28], [5.43, 4.37, 23.0], [2.72, 2.02, 23.0], [0.0, 0.0, 23.0], [0.0, 1.83, 23.0], [2.72, 4.57, 23.0], [2.72, 4.37, 25.68], [0.0, 2.03, 25.72], [2.72, 12.78, 25.85], [2.72, 1.82, 25.83], [5.43, 4.57, 25.66], [0.0, 4.45, 28.28], [2.72, 2.18, 28.59], [0.0, 12.78, 28.46], [0.0, 1.84, 28.48], [2.72, 4.57, 28.2], [2.72, 10.69, 6.76], [0.0, 8.48, 6.76], [2.71, 6.39, 6.7], [2.71, 8.21, 6.81], [5.42, 10.96, 6.81], [5.43, 10.77, 9.44], [2.72, 8.41, 9.44], [5.43, 6.39, 9.4], [5.43, 8.21, 9.4], [2.71, 10.96, 9.4], [2.72, 10.76, 12.14], [5.43, 8.41, 12.14], [2.72, 6.39, 12.14], [2.72, 8.22, 12.14], [5.43, 10.96, 12.14], [5.43, 10.76, 14.85], [2.72, 8.41, 14.85], [5.43, 6.39, 14.85], [5.43, 8.22, 14.85], [2.72, 10.96, 14.85], [2.72, 10.76, 17.57], [5.43, 8.41, 17.57], [2.72, 6.39, 17.57], [2.72, 8.22, 17.57], [0.0, 10.96, 17.57], [5.43, 10.76, 20.28], [2.72, 8.41, 20.28], [5.43, 6.39, 20.28], [5.43, 8.22, 20.28], [2.72, 10.96, 20.28], [2.72, 10.76, 23.0], [5.43, 8.41, 23.0], [2.72, 6.39, 23.0], [2.72, 8.22, 23.0], [0.0, 10.96, 23.0], [0.0, 10.75, 25.72], [2.72, 8.41, 25.68], [0.0, 6.39, 25.64], [0.0, 8.21, 25.66], [2.72, 10.96, 25.83], [2.72, 10.6, 28.59], [0.0, 8.33, 28.28], [2.72, 6.39, 28.42], [2.72, 8.2, 28.2], [0.0, 10.93, 28.48], [2.71, 8.51, 44.51], [1.35, 10.64, 43.27], [4.08, 10.64, 43.28], [5.43, 12.77, 42.06], [2.71, 10.64, 40.75], [1.36, 8.51, 39.5], [4.07, 8.51, 39.5], [5.43, 10.64, 38.17], [2.71, 8.51, 36.97], [1.35, 10.66, 35.68], [4.07, 10.66, 35.68], [5.42, 12.77, 34.31], [2.71, 10.69, 33.17], [1.38, 8.59, 31.85], [4.05, 8.59, 31.85], [5.43, 10.71, 30.69], [2.71, 12.77, 44.51], [1.35, 2.12, 43.27], [4.08, 2.12, 43.28], [5.43, 4.25, 42.06], [2.71, 2.12, 40.75], [1.36, 12.77, 39.5], [4.07, 12.77, 39.5], [5.43, 2.12, 38.17], [2.71, 12.77, 36.97], [1.35, 2.1, 35.68], [4.07, 2.1, 35.68], [5.43, 4.23, 34.37], [2.71, 2.08, 33.17], [1.39, 12.78, 31.77], [4.03, 12.78, 31.76], [5.43, 2.06, 30.69], [2.71, 4.25, 44.51], [1.35, 6.38, 43.27], [4.08, 6.38, 43.28], [5.43, 8.51, 42.06], [2.71, 6.38, 40.75], [1.36, 4.25, 39.5], [4.07, 4.25, 39.5], [5.43, 6.38, 38.17], [2.71, 4.25, 36.97], [1.36, 6.38, 35.64], [4.07, 6.38, 35.64], [5.43, 8.53, 34.37], [2.71, 6.38, 33.06], [1.38, 4.18, 31.85], [4.05, 4.18, 31.85], [5.43, 6.39, 30.92]], "largest_force_eV_per_A": 0.074}, "run_times": ["structure search with the learned potential PET-MAD and D3 (138 atoms): 175 s on 16 vCPUs (AMD EPYC).", "r²SCAN+rVV10 potentials and edges of a bulk crystal in our DFT code (5 atoms): 4 s on 16 vCPUs (AMD EPYC).", "HSE06 band edges of a bulk crystal in our DFT code (5 atoms): 6 s on 16 vCPUs (AMD EPYC).", "r²SCAN+rVV10 relaxation of a slab in our DFT code, 3 runs (48 to 138 atoms): 84 to 1,042 s each on 16 vCPUs (AMD EPYC, Intel Xeon).", "r²SCAN+rVV10 single point of a slab in our DFT code (138 atoms): 442 s on 60 vCPUs (Intel Xeon).", "r²SCAN+rVV10 single point of a slab in our DFT code, 2 runs (48 to 90 atoms): 86 to 180 s each on 16 vCPUs (AMD EPYC, Intel Xeon)."]}